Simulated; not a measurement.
{"property": "nucleation of a metal on a surface: a small cluster", "metal": "Pd", "atoms": 2, "substrate": "Mo(110), with half a layer of O in threefold hollows (2×1)", "series": ["Pd clusters on Mo(110), with half a layer of O in threefold hollows (2×1), by the number of atoms", "Clusters of 2 atoms on Mo(110), with half a layer of O in threefold hollows (2×1), by the metal", "Clusters of 2 Pd atoms, by the substrate"], "slab": "The slab was cut from the bulk crystal, with 4 atomic layers. The lowest 2 are held at the bulk's places. Its cell has 72 atoms. The pattern of O is borrowed from W(110).", "method": "Plane-wave PAW DFT, with a dipole correction, a 3×3 k-mesh and 0.15 eV of Gaussian smearing, from which the energies are extrapolated to none. r²SCAN+rVV10 (cutoff 570 eV) chose the structures. RPBE (510 eV) and PBEsol (510 eV) relaxed those again wherever they give a value, with no wider search. All are on r²SCAN+rVV10's lattice. In the DFT code each final energy had a search for lower electronic states with collinear spins, which doesn't try every magnetic order. There is no spin–orbit, zero-point or thermal term, and no vibrations were calculated. The free atom is in each method's lowest state, which needn't be the real atom's.", "search": "The learned potentials PET-MAD-S v1.6.0 and PET-OMat-S v1.0.0 (with D3) and a third one relaxed 430 random, grown and altered starts, and any that split or came within 4.3 Å of its periodic image was dropped. r²SCAN+rVV10 at 450 eV on a 2×2 k-mesh shifted off Γ began to relax 8 of their low structures, and went on with 1, of which 1 had the full settings. A potential also chose some of the relaxations' steps, but every structure here ends on DFT's own forces (at most 0.06 eV/Å, or 0.08 in the other relaxed methods).", "definitions": "On the learned potentials most of this metal's clusters break bonds of this surface, so flat and heaped ones aren't compared. The energies are of the lowest structure that was met by relaxing clusters onto the surface, and include any reaction, so the binding against free atoms is only a lower bound. A positive binding is a gain.", "known_errors": "This method missed our own marks against measurements. In r²SCAN+rVV10, dimers' binding on metals had a median error of 47% (0.09 eV; always guessing the measured median gives 34%), too strong in 6 of 14, with the right sign in 10 of 11 changes over 0.1 eV. Lone atoms' binding, nearly all on metals, had a median error of 26% (0.53 eV; always guessing the measured median gives 15%), too strong in 21 of 26, with the right sign in 48 of 62 changes over 0.1 eV. Whether the flat cluster of six is the lower gave the observed wetting in 50 of 59 pairs, and wrongly said 'wets' in 9 and 'does not wet' in 0, while guessing that metals alone are wetted gets 50. No nitride, silica or passivated face was among these. A search of twice the effort from another seed, on 5 random pairs of this sort, ended over 0.1 eV lower for 3 of 10 structures and as much higher for 1 (by at most 0.6 eV, or 4% of that one's binding against free atoms).", "doubts": ["Bulk Pd is magnetic in r²SCAN+rVV10 and RPBE, which the real metal isn't.", "Some of these results are doubtful; see the notes after them."], "energies_eV": {"binding per atom, against lone adatoms": {"r²SCAN+rVV10": 0.21, "RPBE": 0.22, "PBEsol": 0.24}, "energy per atom over the bulk metal": {"r²SCAN+rVV10": 0.28, "RPBE": 0.08, "PBEsol": 0.26}, "binding per atom, against free atoms": {"r²SCAN+rVV10": 4.16, "RPBE": 3.02, "PBEsol": 4.19}}, "agreement_on_the_sign": {"binding per atom, against lone adatoms": "all 3 methods agree"}, "structures_in_r²SCAN+rVV10": {"surface_cell_ang": [[10.89, 0.0], [-3.63, 10.27]], "lowest": {"shape": "a line", "distances_between_neighbours_ang": [2.94], "each_atom's_nearest_in_the_slab_ang": ["Mo 2.49, Mo 2.74, Mo 2.77, O 2.79", "Mo 2.53, Mo 2.58, Mo 2.86"], "heights_over_the_clean_slab's_highest_atom_but_H_ang": [0.82, 0.73], "slab_bonds_parted": {"Mo–O": 5}, "largest_move_of_a_slab_atom_but_H_ang": 2.79, "bader_charge_e": -0.81, "atoms'_Hirshfeld_moments_muB": [0.0, 0.0], "moment_of_the_cell_muB": 0.0, "work_function_eV": 4.73, "binding_within_the_cluster_lifted_off_and_frozen_eV": 0.98, "binding_of_that_frozen_cluster_to_the_slab_eV": 7.33, "distance_to_its_periodic_image_ang": 9.3, "atoms_from_its_middle_ang": ["Pd -0.76 -1.26 0.05", "Pd 0.76 1.26 -0.05"], "nearest_slab_atoms_ang": ["Mo -0.18 -0.01 -2.03", "Mo 1.68 2.67 -2.00", "Mo -2.01 -2.73 -1.90", "Mo 0.64 -2.55 -1.97", "O -3.39 -1.77 -0.72", "Mo 2.54 -0.01 -1.89", "Mo -1.12 2.55 -1.89", "Mo -2.82 -0.12 -1.88", "O 3.90 0.95 -0.76", "O -0.66 4.17 -0.78"]}}, "lone_adatom": {"binding_against_the_free_atom_eV": {"r²SCAN+rVV10": 3.95, "RPBE": 2.8, "PBEsol": 3.94}, "in_r²SCAN+rVV10": {"each_atom's_nearest_in_the_slab_ang": ["Mo 2.55, Mo 2.62, Mo 2.70, O 2.84"], "heights_over_the_clean_slab's_highest_atom_but_H_ang": [0.82], "largest_move_of_a_slab_atom_but_H_ang": 0.11, "bader_charge_e": -0.25, "atoms'_Hirshfeld_moments_muB": [0.0], "moment_of_the_cell_muB": 0.0, "work_function_eV": 4.8}}, "free_atom's_unpaired_electrons": {"r²SCAN+rVV10": 0.0, "RPBE": 0.0, "PBEsol": 0.0}, "bulk_metal_cohesive_energy_eV": {"r²SCAN+rVV10": 4.44, "RPBE": 3.09, "PBEsol": 4.44}, "clean_slab_in_r²SCAN+rVV10": {"work_function_eV": 5.16}, "notes_on_the_results": {"doubts": ["Under the lowest cluster, a slab atom over 4.5 Å away moved by 1.9 Å, so its energy may include a change of the surface itself.", "On the learned potentials, bonds of the slab parted under 53% of the clusters of four that were let down on it. Such structures are many, so a lower one may well have been missed, for the lone adatom too."]}, "run_times": ["relaxations with a learned potential, and not DFT, 3 runs (73 to 74 atoms): 2 to 14 s each on one shared H100.", "search for a cluster's structures on the learned potential PET-MAD-S v1.6.0, 2 runs (73 to 74 atoms): 217 to 402 s each on 8 vCPUs (AMD EPYC).", "search for a cluster's structures on the learned potential PET-OMat-S v1.0.0, 2 runs (73 to 74 atoms): 399 to 640 s each on 8 vCPUs (AMD EPYC, Intel Xeon).", "r²SCAN+rVV10 points of a first look at a cluster, in the DFT code, 3 runs (73 to 74 atoms): 10 to 13 s each on one H100.", "r²SCAN+rVV10 points of a first look at a cluster (first steps chosen on PET-MAD-S v1.6.0, corrected to them), in the DFT code, 5 runs (73 to 74 atoms): 18 to 40 s each on one H100.", "r²SCAN+rVV10 points of a first look at a cluster (first steps chosen on PET-OMat-S v1.0.0, corrected to them), in the DFT code, 3 runs (73 to 74 atoms): 17 to 18 s each on one H100.", "r²SCAN+rVV10 points that relax a cluster, with the search for lower states (first steps chosen on PET-MAD-S v1.6.0, corrected to them), in the DFT code, 2 runs (73 to 74 atoms): 60 to 61 s each on one H100.", "RPBE points that relax a cluster, with the search for lower states (first steps chosen on PET-MAD-S v1.6.0, corrected to them), in the DFT code, 2 runs (73 to 74 atoms): 33 to 40 s each on one H100.", "PBEsol points that relax a cluster, with the search for lower states (first steps chosen on PET-MAD-S v1.6.0, corrected to them), in the DFT code, 2 runs (73 to 74 atoms): 34 to 35 s each on one H100.", "r²SCAN+rVV10 single points of a cluster lifted off its slab, with the search for lower states, in the DFT code (2 atoms): 12 s on one H100.", "r²SCAN+rVV10 relaxation of a clean slab (72 atoms): 692 s on 16 vCPUs (AMD EPYC).", "test of whether clusters break a slab's bonds, on the learned potential PET-MAD-S v1.6.0 (76 atoms): 81 s on 4 vCPUs (Intel Xeon).", "test of whether clusters break a slab's bonds, on the learned potential PET-OMat-S v1.0.0 (76 atoms): 280 s on 4 vCPUs (Intel Xeon).", "drawing of a cluster's random starts, 5 runs (73 to 75 atoms): 3 to 5 s each on 4 vCPUs (AMD EPYC, Intel Xeon).", "RPBE relaxation of a clean slab, 2 runs (72 atoms): 84 to 401 s each on 16 vCPUs (AMD EPYC).", "PBEsol relaxation of a clean slab, 2 runs (72 atoms): 57 to 295 s each on 16 vCPUs (AMD EPYC).", "r²SCAN+rVV10 single point of a clean slab, with the search for lower states, in the DFT code (72 atoms): 1,004 s on 16 vCPUs (Intel Xeon).", "r²SCAN+rVV10 states of a free atom in the DFT code (1 atoms): 141 s on 8 vCPUs (AMD EPYC).", "r²SCAN+rVV10 relaxation of a bulk metal in the DFT code (1 atoms): 12 s on 8 vCPUs (AMD EPYC).", "RPBE single point of a clean slab, with the search for lower states, in the DFT code (72 atoms): 368 s on 16 vCPUs (AMD EPYC).", "RPBE states of a free atom in the DFT code (1 atoms): 17 s on 8 vCPUs (AMD EPYC).", "RPBE relaxation of a bulk metal in the DFT code (1 atoms): 14 s on 8 vCPUs (AMD EPYC).", "PBEsol single point of a clean slab, with the search for lower states, in the DFT code (72 atoms): 280 s on 16 vCPUs (AMD EPYC).", "PBEsol states of a free atom in the DFT code (1 atoms): 21 s on 8 vCPUs (AMD EPYC).", "PBEsol relaxation of a bulk metal in the DFT code (1 atoms): 9 s on 8 vCPUs (AMD EPYC)."]}